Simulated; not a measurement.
{"formula": "Sr4GaTaO8", "space_group": "Cmmm", "property": "orbital make-up of the electronic states", "method": {"name": "r²SCAN, with Löwdin's projections of the states", "program": "our DFT code", "known_error": "In our tests on 61 crystals, our DFT code and VASP agreed within 0.05 eV on a centre and 1 point on a share nine times in ten, but another choice of orbitals often changes a share by 10 to 60% of itself, and typically moves a centre by 0.1 eV, or by 0.3 for an early metal's d and 0.7 for a metal's p."}, "notes": ["Our DFT code projects the states on free atoms' orbitals, made orthogonal by Löwdin's method, and our own script averages over energy, so counts and shares are approximate.", "A shell's centre is the mean energy of the middle 80% of its filled states, over all its element's atoms, and its marks are the means around their 10% and 90% points. Its count includes its share of the bonds, so a formally empty shell has one too.", "What a shell has below the lowest energy that is counted, as in the 2s bands of N, O and F, is left out, so its count can be short.", "Energies are from the valence-band top, and states are counted down to −12 eV, or −17 for Ga 4s. A shell may have gaps between its marks, so its centre is a mean and needn't be a level. Weight in a distant band can pull a mark far out, and the centre too.", "The shares of the highest filled and the lowest empty state are means over any states that are degenerate with them. Those within 0.3 eV can differ, since a flatter band nearby can outweigh that state.", "The rest of the states lies in shells that aren't named, such as most elements' outer s, or in no orbital, as between the atoms. Most metals' empty p shells aren't projected on, so their neighbours' counts and shares take in part of that weight.", "The empty d shell of Sr is projected on for the shares, and not for the counts.", "The d shell of Sr is wide enough to take in part of the neighbours' states, so its weight in the filled states can be too high.", "These states are calculated without spin–orbit coupling, which would split Ta 5d.", "The remaining notes are on the crystal's structure and ground state.", "In a wide-gap oxide of Ti, V, Nb, Ta, Mo or W, the gap in r²SCAN is typically 0 to 15% below the measured edge of absorption, by our tests."], "values": {"filled_shells": {"Ga 4s": {"electrons_per_atom": 0.5, "centre_eV": -6.02, "lower_mark_eV": -10.2, "upper_mark_eV": -3.1}, "Ga 4p": {"electrons_per_atom": 0.7, "centre_eV": -3.68, "lower_mark_eV": -5.2, "upper_mark_eV": -1.5}, "Ta 5d": {"electrons_per_atom": 2.4, "centre_eV": -3.9, "lower_mark_eV": -5.1, "upper_mark_eV": -2.7}, "O 2p": {"electrons_per_atom": 5.1, "centre_eV": -1.94, "lower_mark_eV": -4.3, "upper_mark_eV": -0.5}}, "shares_within_0.3_eV_of_the_valence_band_top_percent": {"O 2p": 94, "Sr 4d": 3, "the rest": 2}, "shares_within_0.3_eV_of_the_conduction_band_bottom_percent": {"Ta 5d": 55, "Sr 4d": 26, "O 2p": 16, "the rest": 3}, "shares_of_the_highest_filled_state_percent": {"O 2p": 98, "the rest": 2}, "shares_of_the_lowest_empty_state_percent": {"Ta 5d": 49, "Sr 4d": 37, "O 2p": 13, "the rest": 1}}, "structure": {"cell": {"a": 5.564, "b": 12.619, "c": 5.555}, "sites": [["Sr", "4i", 0, 0.3515, 0], ["Sr", "4j", 0, 0.1446, 0.5], ["Ga", "2a", 0, 0, 0], ["Ta", "2c", 0.5, 0, 0.5], ["O", "4i", 0, 0.1589, 0], ["O", "4j", 0, 0.34, 0.5], ["O", "8o", 0.2508, 0, 0.2518]], "relaxed_in": "r²SCAN", "starting_structure": "a guess, made by putting other elements into another crystal's structure, and relaxing or resizing it with learned potentials"}, "ground_state": {"method": "r²SCAN", "program": "our DFT code", "energy_above_hull_meV_per_atom": 0, "magnetic_order": "none"}, "run_times": {"this_property": ["Our DFT code, r²SCAN single point with density of states, 2 runs (14 atoms, 5×5×5 k-mesh, 1,210-point k-mesh for the density of states): 15 to 17 s each on 16 vCPUs (AMD EPYC).", "Of these, the runs added for the analysis of the shells (methods run: r²SCAN) used 4.5 vCPU-minutes.", "Of these, the runs added for the analysis of the band edges (methods run: r²SCAN) used 4.0 vCPU-minutes.", "A calculation may also rest on runs that weren't added for it."]}}